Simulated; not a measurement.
{"material": "amorphous Si₆₁Y₂₄Ta₈Ti₇ oxide", "family": "silicate, aluminate and oxynitride glasses", "design": {"Al": 0, "Mg": 0, "Sr": 0, "La": 0, "Y": 24, "Sc": 0, "Ta": 8, "Ti": 7, "nitrogen": 0}, "nominal_atomic_percent": {"Si": 20.89, "Y": 8.22, "Ta": 2.74, "Ti": 2.4, "O": 65.75}, "method": "One small cell of this glass, which a learned potential quenched from the melt. r²SCAN in the DFT code relaxed the atoms without spin, in a cell whose volume the potential had set, and HSE06 was run on the result. A gap lies between a cell's highest filled and lowest empty levels at Γ, so tail and defect states count. The formation energy is from the elements' crystals and O₂ and N₂ molecules, with no correction. The quench is many orders of magnitude faster than any real melt's, and the glass has no hydrogen or pores, so a deposited film may be denser or lighter. This composition may crystallise or unmix when it is really melted.", "check_against_measurements": "None of these values has been checked against measurements.", "atoms_in_the_cell": {"O": 52, "Si": 17, "Ta": 2, "Ti": 2, "Y": 6}, "shows_crystalline_order": false, "formation_energy_ev_per_atom": -3.069, "r2scan_gap_ev": 3.49, "hse06_gap_ev": 4.782, "relaxation": {"converged": true, "steps": 9, "energy_change_ev": -0.184, "largest_force_left_ev_per_angstrom": 0.055}, "structure_from_the_learned_potential": {"cubic_cell_side_angstrom": 10.447, "positions_angstrom": {"O": [[6.603, 7.823, 1.968], [7.827, 5.439, 8.227], [4.985, 2.274, 1.238], [4.606, 4.877, 1.966], [9.244, 8.007, 6.597], [5.706, 5.473, 9.788], [9.156, 0.369, 8.265], [9.306, 0.397, 4.771], [8.953, 3.218, 7.433], [1.401, 1.895, 0.491], [5.065, 8.929, 5.69], [0.972, 8.654, 2.151], [6.625, 2.822, 9.611], [4.391, 3.778, 4.499], [4.487, 1.386, 5.556], [1.246, 4.046, 8.16], [7.35, 4.193, 1.549], [8.859, 1.264, 0.732], [2.643, 5.556, 3.526], [1.174, 7.016, 5.262], [3.849, 6.656, 5.578], [8.451, 6.353, 2.823], [9.911, 4.396, 1.922], [0.927, 7.738, 7.811], [4.726, 7.985, 0.227], [9.107, 9.028, 0.671], [3.405, 4.042, 9.793], [3.658, 3.67, 7.061], [5.91, 6.809, 7.251], [6.849, 0.255, 5.459], [2.949, 8.249, 3.733], [0.658, 2.055, 5.586], [6.765, 9.924, 0.362], [9.816, 6.365, 9.607], [3.031, 0.024, 2.209], [2.795, 3.048, 2.453], [10.016, 5.558, 6.755], [9.828, 3.453, 9.903], [3.01, 6.087, 8.285], [5.054, 0.148, 7.698], [2.308, 0.742, 7.813], [1.879, 7.257, 10.27], [7.973, 8.6, 4.163], [0.013, 1.873, 2.917], [7.076, 7.684, 9.545], [3.727, 0.597, 9.987], [8.253, 4.091, 4.095], [7.686, 0.149, 2.712], [1.358, 10.374, 4.162], [6.323, 6.762, 4.595], [6.198, 3.172, 6.449], [3.238, 8.797, 8.458]], "Si": [[8.449, 4.671, 2.635], [6.24, 8.365, 0.441], [8.169, 10.296, 1.163], [7.277, 7.39, 3.379], [0.101, 7.077, 6.496], [2.625, 6.865, 4.521], [5.304, 0.052, 6.051], [0.27, 1.127, 4.358], [3.528, 10.427, 8.493], [2.273, 7.518, 8.706], [2.838, 4.384, 8.313], [6.573, 6.313, 8.704], [3.63, 4.266, 3.138], [5.298, 7.319, 5.808], [4.656, 3.01, 5.917], [7.935, 10.215, 4.279], [2.04, 9.429, 3.041]], "Ta": [[10.206, 2.559, 1.127], [3.245, 1.558, 1.151]], "Ti": [[5.922, 3.722, 0.486], [9.763, 4.824, 8.615]], "Y": [[7.926, 4.595, 6.095], [0.48, 1.877, 7.668], [3.766, 6.09, 0.347], [9.146, 8.714, 8.64], [10.351, 7.173, 1.144], [7.434, 1.769, 7.992]]}}, "structure_relaxed_by_dft": {"cubic_cell_side_angstrom": 10.447, "positions_angstrom": {"O": [[6.641, 7.867, 1.949], [7.828, 5.445, 8.198], [4.98, 2.273, 1.213], [4.588, 4.89, 1.997], [9.282, 7.985, 6.591], [5.688, 5.521, 9.756], [9.137, 0.346, 8.205], [9.313, 0.404, 4.818], [8.956, 3.14, 7.404], [1.393, 2.015, 0.452], [5.04, 8.952, 5.659], [0.992, 8.627, 2.21], [6.618, 2.832, 9.614], [4.356, 3.816, 4.547], [4.46, 1.386, 5.556], [1.285, 3.987, 8.28], [7.29, 4.238, 1.505], [8.896, 1.239, 0.676], [2.623, 5.587, 3.513], [1.172, 7.029, 5.25], [3.829, 6.663, 5.593], [8.437, 6.355, 2.84], [9.874, 4.385, 1.94], [0.947, 7.685, 7.819], [4.745, 8.038, 0.244], [9.138, 9.022, 0.678], [3.511, 3.983, 9.863], [3.666, 3.61, 7.127], [5.902, 6.85, 7.229], [6.838, 0.273, 5.454], [2.979, 8.278, 3.749], [0.677, 2.11, 5.517], [6.804, 9.945, 0.351], [9.832, 6.336, 9.622], [2.999, 0.075, 2.2], [2.796, 3.04, 2.482], [10.068, 5.515, 6.769], [9.733, 3.492, 9.916], [3.036, 6.036, 8.381], [5.052, 0.136, 7.688], [2.284, 0.658, 7.769], [1.868, 7.257, 10.299], [7.973, 8.607, 4.178], [10.438, 1.82, 2.881], [7.092, 7.712, 9.511], [3.659, 0.584, 9.97], [8.185, 4.045, 4.04], [7.751, 0.158, 2.714], [1.353, 10.371, 4.181], [6.269, 6.798, 4.545], [6.198, 3.156, 6.458], [3.245, 8.748, 8.469]], "Si": [[8.393, 4.672, 2.607], [6.26, 8.396, 0.423], [8.203, 10.296, 1.165], [7.268, 7.411, 3.367], [0.125, 7.035, 6.504], [2.622, 6.886, 4.518], [5.286, 0.067, 6.038], [0.268, 1.132, 4.344], [3.506, 10.386, 8.483], [2.278, 7.471, 8.733], [2.879, 4.328, 8.398], [6.58, 6.334, 8.678], [3.618, 4.272, 3.158], [5.279, 7.343, 5.79], [4.65, 3.01, 5.94], [7.952, 10.224, 4.292], [2.057, 9.454, 3.055]], "Ta": [[10.192, 2.571, 1.122], [3.24, 1.607, 1.125]], "Ti": [[5.863, 3.73, 0.427], [9.752, 4.826, 8.662]], "Y": [[7.996, 4.513, 6.079], [0.498, 1.877, 7.593], [3.794, 6.124, 0.393], [9.176, 8.718, 8.606], [10.351, 7.208, 1.18], [7.434, 1.747, 8.0]]}}, "run_times": ["a learned potential's quench at 7 K/ps in LAMMPS, 4 melts to a run, 4 runs (400 atoms): 4,087 to 4,339 s each on 4 vCPUs (AMD EPYC).", "a learned potential's quench of 6 small cells in LAMMPS (79 atoms): 238 s on 4 vCPUs (AMD EPYC).", "r²SCAN relaxation, 6 runs (79 to 82 atoms): 67 to 115 s each on 16 vCPUs (AMD EPYC).", "r²SCAN single point, 6 runs (79 to 82 atoms): 7 to 21 s each on 16 vCPUs (AMD EPYC, Intel Xeon).", "HSE06 single point, 6 runs (79 to 82 atoms): 16 to 23 s each on 16 vCPUs (AMD EPYC, Intel Xeon)."]}